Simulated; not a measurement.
{"material": "P2₁/c Sr₂B₂O₅(001) on F-43m SiC(110)", "family": "junctions of semiconductors and insulators", "design": {"substrate": "SiC", "film": "Sr2B2O5", "fit": 1}, "method": "One abrupt interface between two stoichiometric slabs in vacuum, at 0 K, with the film strained to the substrate. Indices are on the axes of each space group's standard setting. Each crystal was relaxed beforehand in r²SCAN+rVV10 in VASP. The learned potential PET-MAD ranked its faces and endings, and with D3 chose the arrangement, and but for magnetic metals and some other magnets set the film's thinning and inner displacements and each slab's far face, which DFT holds as they are. r²SCAN+rVV10 in our DFT code (PAW, 480 eV, dipole correction) relaxed up to 6 Å on each side of the interface, and the same atoms of each slab alone, for up to three pairs of endings. The values are those of the pair with the highest work of separation less the cost of its two cuts, which is the potential's less what the bare slabs gain in DFT. Band edges are those of the unstrained bulk crystals in HSE06, plus any spin–orbit shift from r²SCAN in VASP, lined up by the atoms' potentials in each slab's middle, and followed to the interface along any field there.", "check_against_measurements": {"summary": "The valence offsets were compared with published measurements on 103 pairs, whatever face was measured, and the conduction offsets on 40, many of them derived from measured gaps. They were 0.91 and 0.93 eV off (root mean square). Half of the valence offsets were within 0.38 eV, but 19 missed by over 1 eV, and the worst by 3.9 eV. Sorted afterwards, those with a face that is said to be made neutral by a partly filled plane, or with a warning of a field, did no better than predicting no change, and those with a gap of over 6 eV were about 1.2 eV off. The work and the dipole are unchecked. About a fifth of the library was added after this comparison: most of its magnets, ordered alloys and semimetals, every crystal of over 24 atoms, and those with Pr, Nd or a noble gas.", "properties": {"valence offset": {"bar": "missed, with a mean error in a change of 0.92 eV, against a bar of 0.35 and 1.76 for predicting no change", "least_change_taken_as_resolved": "0.95 eV"}, "conduction offset": {"bar": "missed, with a mean error in a change of 0.70 eV, against a bar of 0.35 and 1.42 for predicting no change", "least_change_taken_as_resolved": "0.95 eV"}}}, "known_limit": "Our DFT code often warns that a k-mesh, which is shifted off Γ, lacks the crystal's symmetry. For 107 bulk crystals with that warning, the HSE06 gaps were within 0.1 eV of VASP's. Its effect on the slabs is untested.", "warnings": ["Only those faces of Sr₂B₂O₅ that have small cells were tried, so it may have one of lower energy.", "Nothing tests how far the two crystals would react in time, or whether this interface could be grown. Other faces, endings or oxygen contents can give very different values."], "caution": "Some of these results are doubtful; see the notes after them.", "substrate": {"formula": "SiC", "space_group": "F-43m", "lattice_lengths_A": [4.35, 4.35, 4.35], "face": "(110)", "cells_in_the_ending": 1, "outer_planes_before_relaxing": "SiC, SiC at 1.5 Å", "on_the_relaxed_bare_face": "each element's outermost atom lies at a depth of 0.0 Å for C and 0.2 Å for Si", "hse06_gap_eV": 2.22, "r2scan_rvv10_gap_without_spin_orbit_coupling_eV": 1.68, "spin_orbit_coupling_included": false, "bare_ionisation_energy_eV": 6.72, "bare_electron_affinity_eV": 4.49}, "film": {"formula": "Sr2B2O5", "space_group": "P2_1/c", "lattice_lengths_A": [7.723, 5.335, 11.824], "face": "(001)", "cells_in_the_ending": 1, "outer_planes_before_relaxing": "SrO₂, SrO at 0.4 Å, B₂O at 1.0 Å, O₂ at 2.0 Å", "on_the_relaxed_bare_face": "each element's outermost atom lies at a depth of 0.0 Å for O, 0.2 Å for Sr and 0.9 Å for B", "note": "The lattice lengths are the unstrained crystal's, and the bare levels the strained film's.", "hse06_gap_eV": 6.17, "r2scan_rvv10_gap_without_spin_orbit_coupling_eV": 4.93, "spin_orbit_coupling_included": true, "bare_ionisation_energy_eV": 6.15, "bare_electron_affinity_eV": -0.02}, "fit": "1 cell of Sr₂B₂O₅(001) on 3 of SiC(110), with [010] along [1-1-2], in 40.1 Å² and 144 atoms; the film is strained by −0.1% and −2.4% in the plane and +1.5% along its normal", "values": {"valence_offset_eV": -3.08, "conduction_offset_eV": 0.86, "work_of_separation_J_per_m2": 1.34, "shortest_distance_across_A": 1.75, "interface_dipole_eV": -3.65, "alignment": "straddling (type I), with the lower conduction edge in SiC and the higher valence edge in SiC"}, "standard_errors": {}, "definitions": {"valence_offset_eV": "The film's valence edge less the substrate's.", "conduction_offset_eV": "The film's conduction edge less the substrate's.", "work_of_separation_J_per_m2": "The energy to part the interface into two relaxed slabs, with the film still strained.", "shortest_distance_across_A": "The shortest distance between an atom of the substrate and one of the film.", "interface_dipole_eV": "How far joining raises the film's levels against the substrate's, from where a common vacuum level puts them."}, "search": ["the learned potential PET-MAD, with D3's dispersion, relaxed 32 placings, and has a work of separation of 1.45 J/m² for this one", "SiC ends, before relaxing and in one cell of its face, in SiC, SiC at 1.5 Å", "Sr₂B₂O₅ ends, before relaxing and in one cell of its face, in SrO₂, SrO at 0.4 Å, B₂O at 1.0 Å, O₂ at 2.0 Å"], "other_endings": [], "bonding": "shortest distance across 1.75 Å (O–Si, the film's atom first); contacts within 1.17 times their covalent radii and 0.7 Å of both atoms' shortest: O–Si 5.0 per nm² at 1.75–1.89 Å, Sr–C 10.0 per nm² at 2.72–3.15 Å, Sr–Si 2.5 per nm² at 2.88 Å", "structure": {"cell_A": [[3.076, 4.35, 0.0], [-6.152, 4.35, 0.0], [0.0, 0.0, 53.76]], "symbols": "Si C Si C Si C Si C Si C Si C Si C Si C Si C Si C Si C Si C Si C Si C Si C Si C Si C Si C Si C Si C Si C Si C Si C Si C Si C Si C Si C Si C Si C Si C Si C Si C Si C Si C Si C Si C O Sr O O Sr B B O O O O B B Sr O O Sr O O Sr O O Sr B B O O O O B B Sr O O Sr O O Sr O O Sr B B O O O O B B Sr O O Sr O O Sr O O Sr B B O O O O B B Sr O O Sr O", "substrate_atoms": 72, "positions_from_the_learned_potential_A": [[-1.54, 6.3, 6.77], [-3.08, 5.48, 6.53], [-3.08, 4.35, 8.0], [-4.62, 3.29, 8.04], [-1.54, 6.52, 9.61], [-3.08, 5.43, 9.58], [-3.08, 4.35, 11.12], [-4.62, 3.27, 11.13], [-1.54, 6.53, 12.66], [-3.08, 5.44, 12.66], [-3.08, 4.35, 14.2], [-1.54, 7.61, 14.2], [-1.54, 6.53, 15.74], [-3.08, 5.44, 15.74], [-3.08, 4.35, 17.27], [-1.54, 7.61, 17.27], [-1.55, 6.53, 18.82], [-3.08, 5.43, 18.83], [-3.09, 4.34, 20.4], [-1.55, 7.6, 20.35], [-1.58, 6.53, 21.94], [-3.08, 5.4, 22.0], [-3.08, 4.07, 23.48], [-1.61, 7.63, 23.37], [-4.62, 6.3, 6.77], [-0.0, 1.13, 6.53], [-0.0, 0.0, 8.0], [1.54, 3.29, 8.04], [-4.62, 6.52, 9.61], [-0.0, 1.08, 9.58], [-0.0, 0.0, 11.12], [1.54, 3.27, 11.13], [-4.61, 6.53, 12.66], [0.0, 1.09, 12.66], [-6.15, 4.35, 14.2], [1.54, 3.26, 14.2], [1.54, 2.18, 15.74], [0.0, 1.09, 15.74], [-6.15, 4.35, 17.27], [1.54, 3.26, 17.27], [-4.61, 6.52, 18.82], [-0.0, 1.09, 18.81], [-6.14, 4.35, 20.35], [1.55, 3.26, 20.36], [-4.58, 6.52, 21.95], [0.01, 1.13, 21.88], [-6.14, 4.36, 23.37], [1.56, 3.34, 23.41], [-1.54, 1.95, 6.77], [-0.0, 5.48, 6.53], [-0.0, 4.35, 8.0], [-1.54, 3.29, 8.04], [-1.54, 2.17, 9.61], [-0.0, 5.43, 9.58], [-0.0, 4.35, 11.12], [-1.54, 3.27, 11.13], [-1.54, 2.18, 12.66], [0.0, 5.44, 12.66], [0.0, 4.35, 14.2], [-1.54, 3.26, 14.2], [-1.54, 2.18, 15.74], [0.0, 5.44, 15.74], [0.0, 4.35, 17.27], [-1.54, 3.26, 17.27], [-1.54, 2.18, 18.8], [0.0, 5.45, 18.78], [-0.0, 4.35, 20.28], [-1.54, 3.26, 20.32], [-1.53, 2.17, 21.87], [-0.01, 5.49, 21.81], [0.01, 4.08, 22.96], [-1.49, 3.24, 23.35], [0.62, 3.24, 47.23], [-1.95, 3.11, 47.0], [-2.76, 5.32, 46.78], [-1.24, 7.19, 46.96], [-5.16, 5.15, 46.69], [-2.23, 6.48, 46.38], [0.71, 4.15, 46.24], [1.58, 5.19, 46.09], [-0.33, 3.93, 45.23], [-2.76, 7.15, 45.19], [-4.65, 5.82, 44.37], [-3.79, 6.87, 44.24], [-0.83, 4.54, 44.06], [-0.94, 1.53, 43.64], [-1.85, 3.86, 43.48], [-0.27, 5.62, 43.47], [-4.22, 3.57, 43.26], [2.37, 3.39, 43.19], [-0.52, 2.12, 41.25], [-1.2, 4.69, 41.17], [-3.69, 4.76, 41.02], [-1.7, 7.02, 40.91], [1.94, 2.77, 40.81], [-4.47, 3.88, 40.37], [-1.35, 1.81, 40.23], [1.06, 5.0, 40.05], [-1.51, 2.91, 39.31], [-5.14, 4.15, 39.15], [-4.64, 6.42, 38.41], [-5.31, 5.25, 38.24], [-2.18, 3.19, 38.09], [0.63, 4.3, 37.65], [-1.88, 4.4, 37.55], [-2.97, 2.3, 37.45], [-2.38, 6.73, 37.29], [0.01, 0.59, 37.21], [0.21, 3.71, 35.26], [-2.47, 3.52, 35.18], [-3.33, 5.8, 34.99], [-1.79, 7.59, 34.96], [0.4, 1.2, 34.82], [-2.79, 6.88, 34.38], [0.2, 4.61, 34.24], [1.05, 5.66, 34.08], [-0.87, 4.37, 33.32], [-3.28, 7.44, 33.17], [0.96, 1.81, 32.4], [1.8, 2.86, 32.24], [-1.35, 4.94, 32.1], [-1.47, 1.91, 31.67], [-2.35, 4.23, 31.53], [-0.81, 6.01, 31.49], [-4.75, 3.95, 31.3], [1.8, 3.76, 31.22], [-1.04, 2.57, 29.24], [-1.71, 5.07, 29.23], [-4.17, 5.05, 28.88], [-2.29, 7.37, 29.02], [1.39, 3.07, 28.92], [-5.04, 4.16, 28.36], [-1.84, 2.18, 28.21], [0.63, 5.33, 28.09], [-2.01, 3.26, 27.21], [-5.76, 4.34, 27.14], [0.89, 2.25, 26.57], [0.44, 1.05, 26.2], [-2.96, 3.24, 26.14], [-0.12, 4.3, 25.85], [-2.89, 4.37, 25.29], [-0.72, 6.59, 26.04], [-3.02, 6.77, 25.52], [-0.06, 0.71, 24.96]], "relaxed_positions_A": [[-1.54, 6.3, 6.77], [-3.08, 5.48, 6.53], [-3.08, 4.35, 8.0], [-4.62, 3.29, 8.04], [-1.54, 6.52, 9.61], [-3.08, 5.43, 9.58], [-3.08, 4.35, 11.12], [-4.62, 3.27, 11.13], [-1.54, 6.53, 12.66], [-3.08, 5.44, 12.66], [-3.08, 4.35, 14.2], [-1.54, 7.61, 14.2], [-1.54, 6.53, 15.74], [-3.08, 5.44, 15.74], [-3.08, 4.35, 17.27], [-1.54, 7.61, 17.27], [-1.55, 6.53, 18.82], [-3.08, 5.43, 18.84], [-3.09, 4.33, 20.4], [-1.55, 7.59, 20.36], [-1.58, 6.53, 21.94], [-3.08, 5.4, 22.02], [-3.08, 4.08, 23.48], [-1.6, 7.61, 23.41], [-4.62, 6.3, 6.77], [-0.0, 1.13, 6.53], [-0.0, 0.0, 8.0], [1.54, 3.29, 8.04], [-4.62, 6.52, 9.61], [-0.0, 1.08, 9.58], [-0.0, 0.0, 11.12], [1.54, 3.27, 11.13], [-4.61, 6.53, 12.66], [0.0, 1.09, 12.66], [-6.15, 4.35, 14.2], [1.54, 3.26, 14.2], [1.54, 2.18, 15.74], [0.0, 1.09, 15.74], [-6.15, 4.35, 17.27], [1.54, 3.26, 17.27], [-4.61, 6.52, 18.82], [0.0, 1.09, 18.82], [-6.14, 4.35, 20.36], [1.55, 3.26, 20.36], [-4.58, 6.52, 21.95], [0.02, 1.12, 21.89], [-6.13, 4.36, 23.37], [1.56, 3.35, 23.43], [-1.54, 1.95, 6.77], [-0.0, 5.48, 6.53], [-0.0, 4.35, 8.0], [-1.54, 3.29, 8.04], [-1.54, 2.17, 9.61], [-0.0, 5.43, 9.58], [-0.0, 4.35, 11.12], [-1.54, 3.27, 11.13], [-1.54, 2.18, 12.66], [0.0, 5.44, 12.66], [0.0, 4.35, 14.2], [-1.54, 3.26, 14.2], [-1.54, 2.18, 15.74], [0.0, 5.44, 15.74], [0.0, 4.35, 17.27], [-1.54, 3.26, 17.27], [-1.54, 2.18, 18.81], [0.0, 5.45, 18.79], [0.0, 4.34, 20.29], [-1.54, 3.26, 20.34], [-1.52, 2.16, 21.89], [-0.01, 5.48, 21.84], [0.01, 4.08, 22.98], [-1.49, 3.23, 23.41], [0.6, 3.34, 47.24], [-1.97, 3.21, 47.01], [-2.78, 5.42, 46.79], [-1.26, 7.29, 46.97], [-5.17, 5.25, 46.7], [-2.25, 6.58, 46.38], [0.69, 4.25, 46.24], [1.56, 5.29, 46.1], [-0.34, 4.03, 45.24], [-2.78, 7.25, 45.2], [-4.67, 5.92, 44.38], [-3.81, 6.97, 44.25], [-0.84, 4.65, 44.07], [-0.96, 1.63, 43.65], [-1.87, 3.96, 43.49], [-0.29, 5.73, 43.48], [-4.24, 3.67, 43.27], [2.35, 3.49, 43.19], [-0.53, 2.22, 41.26], [-1.22, 4.79, 41.18], [-3.7, 4.86, 41.03], [-1.72, 7.12, 40.92], [1.92, 2.87, 40.82], [-4.49, 3.98, 40.38], [-1.37, 1.91, 40.23], [1.04, 5.1, 40.06], [-1.53, 3.01, 39.32], [-5.16, 4.25, 39.16], [-4.66, 6.52, 38.41], [-5.32, 5.35, 38.24], [-2.2, 3.29, 38.1], [0.61, 4.4, 37.66], [-1.9, 4.5, 37.56], [-2.99, 2.4, 37.45], [-2.4, 6.83, 37.3], [-0.01, 0.69, 37.22], [0.19, 3.81, 35.27], [-2.49, 3.62, 35.19], [-3.35, 5.9, 35.0], [-1.81, 7.69, 34.96], [0.38, 1.3, 34.83], [-2.81, 6.98, 34.39], [0.19, 4.71, 34.25], [1.03, 5.76, 34.09], [-0.88, 4.47, 33.32], [-3.3, 7.54, 33.18], [0.94, 1.91, 32.41], [1.79, 2.96, 32.25], [-1.37, 5.04, 32.11], [-1.49, 2.01, 31.68], [-2.37, 4.33, 31.54], [-0.83, 6.11, 31.5], [-4.77, 4.05, 31.31], [1.78, 3.86, 31.23], [-1.05, 2.65, 29.29], [-1.71, 5.16, 29.2], [-4.16, 5.11, 28.86], [-2.32, 7.47, 29.09], [1.38, 3.14, 28.9], [-5.06, 4.23, 28.39], [-1.83, 2.25, 28.25], [0.64, 5.4, 28.14], [-2.0, 3.32, 27.25], [-5.83, 4.41, 27.2], [0.81, 2.31, 26.58], [0.39, 1.09, 26.22], [-3.01, 3.31, 26.22], [-0.16, 4.41, 25.83], [-2.9, 4.4, 25.33], [-0.83, 6.7, 26.23], [-3.08, 6.81, 25.54], [-0.04, 0.7, 24.98]], "largest_force_eV_per_A": 0.063}, "notes_on_the_results": {"warnings": ["Alone, the slab of SiC has states deep in its gap, as a face that isn't fully reconstructed does. Its bare levels, the dipole and the work may therefore be far from a real surface's, and so may the line-up where the crystals hardly bond."]}, "run_times": ["structure search with the learned potential PET-MAD and D3 (144 atoms): 554 s on 16 vCPUs (AMD EPYC).", "r²SCAN+rVV10 potentials and edges of a bulk crystal in our DFT code, 2 runs (2 to 36 atoms): 6 to 8 s each on 16 vCPUs (AMD EPYC, Intel Xeon).", "HSE06 band edges of a bulk crystal in our DFT code (2 atoms): 8 s on 16 vCPUs (Intel Xeon).", "HSE06 band edges of a bulk crystal in our DFT code (36 atoms): 28 s on 60 vCPUs (AMD EPYC).", "r²SCAN+rVV10 relaxation of a slab in our DFT code, 3 runs (72 to 144 atoms): 46 to 778 s each on 16 vCPUs (Intel Xeon).", "r²SCAN+rVV10 single point of a slab in our DFT code, 3 runs (72 to 144 atoms): 28 to 210 s each on 16 vCPUs (AMD EPYC, Intel Xeon)."]}